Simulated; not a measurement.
{"series": "Pairs of Si on a site of As with a defect on a site of B in zinc-blende BAs, at the charge 0", "what_changes": "the partner", "about": "These values are gathered from the members' own records, and the series may have further members that aren't given here. A pair of members is compared in the methods that have both. The methods disagree on it if two put it in opposite orders, each by more than any stated margin, and it's otherwise too close to tell if one is within that margin. Signs are counted likewise. A percentage is null where the mean size is within the margin. Agreement between methods doesn't show that they're right.", "quantities": [{"quantity": "the relaxation volume, in Å³", "methods_and_checks": ["Plane-wave PAW DFT, from supercells' stresses, with each method on its own lattice. Against measurements, and as a share of their mean size, HSE06 missed the volumes of 12 dopants in Si, Ge, GaAs and diamond by 20% on average, the pressure shifts of 16 levels in Si, Ge, GaAs and InP by 19%, and the traceless dipoles of 6 defects in Si and diamond by 26%, with every clear sign right. Most of those levels' shifts are largely the band's own. No other host was checked, and so no oxide or nitride."], "members": [{"member": "Si on a site of B", "HSE06": 11.5, "DD-r²SCAN": 11.6, "r²SCAN": 11.6}, {"member": "a vacancy of B", "HSE06": -1.9, "DD-r²SCAN": -1.7, "r²SCAN": -1.9}], "agreement": {"margin": 0.7, "all methods": {"on_each_member's_sign": {"agree": 2, "disagree": 0}, "on_each_pair's_order": {"agree": 1, "disagree": 0}}, "DD-r²SCAN against HSE06": {"on_each_member's_sign": {"agree": 2, "disagree": 0}, "on_each_pair's_order": {"agree": 1, "disagree": 0}, "mean_difference": 0.15, "mean_absolute_difference_as_percent_of_the_mean_size": 2.2, "mean_absolute_difference_in_changes_between_members_as_percent_of_their_mean_size": 0.7}, "r²SCAN against HSE06": {"on_each_member's_sign": {"agree": 2, "disagree": 0}, "on_each_pair's_order": {"agree": 1, "disagree": 0}, "mean_difference": 0.05, "mean_absolute_difference_as_percent_of_the_mean_size": 0.7, "mean_absolute_difference_in_changes_between_members_as_percent_of_their_mean_size": 0.7}}}]}